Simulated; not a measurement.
{"title": "Pb (adatom) + Si (top layer) → Pb (top layer) + Si (adatom), on Si(001)-2×1", "sort": "incorporation of an adatom", "process": "epitaxy on Si from the vapour, or its doping, pretreatment or contamination", "equation": "Pb (adatom) + Si (top layer) → Pb (top layer) + Si (adatom)", "surface": "Si(001)-2×1: rows of dimers, eight to a cell. It is clean.", "series": [{"series": "incorporation of an adatom, as the dopant changes (crystal: Si; face: (001)-2×1; cover: none)", "what_changes": "the dopant", "here": "Pb"}, {"series": "incorporation of an adatom, as the crystal changes (dopant: Pb; face: (001)-2×1; cover: none)", "what_changes": "the crystal", "here": "Si"}, {"series": "incorporation of an adatom, as the strain changes (dopant: Pb; crystal: Si; face: (001)-2×1; cover: none)", "what_changes": "the strain", "here": "none"}, {"series": "incorporation of an adatom, as the top layers change (dopant: Pb; crystal: Si; face: (001)-2×1; cover: none)", "what_changes": "the top layers", "here": "the crystal's own"}], "method": {"slab": "The slab has 7 atomic layers, and was built at the bulk's r²SCAN+rVV10 lattice constants. Its lowest two layers are held, as is the underside's ending of H. The top's reconstruction and cover were chosen, and weren't tested against others. For this record DFT relaxed all but the 64 held atoms of the slab's 145 (PbSi₁₁₂H₃₂), in a periodic cell of 15.37 by 15.37 Å at 90° (2.36 nm²) that is 25 Å high.", "dft": "Plane-wave PAW DFT in our DFT code, with a cutoff of 510 eV (around which the plane waves fade out), the single k-point (0.25, 0.25), Gaussian smearing of 0.02 eV and a dipole correction. Structures were converged on r²SCAN+rVV10's own forces, to 0.03 eV/Å unless a doubt says otherwise, by our optimiser, in which a learned potential only chooses the next point. Each energy is then a single point with a search for lower electronic states, magnetic ones included. The values in HSE06-D3(BJ), rev-vdW-DF2 and RPBE are such single points on r²SCAN+rVV10's structures, and not those methods' own minima or saddles. RPBE has no dispersion term, so can put a state that dispersion binds, as it does a large adsorbed molecule, far too high.", "search": "Where a state's sites or forms were searched, that was done with the potential PET-MAD (PET-MAD-S 1.6, learned from r²SCAN without spin), with D3(BJ) added. DFT relaxed the lowest few, and its lowest is given, passing over any that were seen to have split or swapped atoms. A lower form may exist.", "warnings": "The optimiser's points go through the program's interface for dynamics, which can warn of a trajectory's energy whenever the search jumps to an unrelated structure. A real change of electronic state at a given structure shows against its single point, and is then listed as a doubt."}, "known_errors": ["This sort of energy hasn't been checked against measurements.", "On our structures, mostly of non-metals, VASP's single points repeated 133 of r²SCAN+rVV10's barriers to 0.008 eV on average (1% of their mean size), and 159 reaction energies to 0.012 eV (1%). A finer k-mesh moved such values by under 0.01 eV on average (under 1%), and by 0.17 eV at most.", "Energies are electronic ones, extrapolated to no smearing, with no zero-point, thermal or entropy terms and no spin–orbit coupling. They hold for this slab and coverage, and the slab's size wasn't varied for this case."], "values": [{"quantity": "incorporation energy", "definition": "The change in energy as an adatom of Pb and one Si atom of the top layer swap roles, which is negative where that is favoured. Each adatom is in the lowest place that was found near the site, other than those in which it enters the lattice, which can be lower. No path between the two was calculated.", "eV": {"r²SCAN+rVV10": 0.3, "HSE06-D3(BJ)": 0.33, "rev-vdW-DF2": 0.31, "RPBE": 0.35}, "agreement": "The slab's 3 methods with dispersion agree on the sign, and span 0.03 eV, or 10% of r²SCAN+rVV10's value. RPBE, without dispersion, has the same sign as r²SCAN+rVV10."}], "notes": ["HSE06-D3(BJ)'s values are less sure, since the program warned of the state “Pb as an adatom” and the state “Pb in the top layer, and the Si atom that it displaced as an adatom nearby” (dispersion reference change)."], "states": {"about": "All of these are r²SCAN+rVV10's, unless a key names another method. An atom's number is its place in the cell, and a bonded neighbour is any atom within about 1.3 times the sum of the covalent radii, which at a saddle can be a mere contact. Bader's charges are left out where their basins were doubtful, and on a slab with covalent bonds between like atoms, where their signs can mislead. Löwdin's are on another scale, and are too positive by the electrons that their orbitals miss, as their mean shows. A slab's gap and edges are those of the whole thin slab at its k-points, surface states and underside included, so they aren't the material's own. Those points omit Γ, so they can overstate even the slab's gap, and serve only to compare states. The dipole is the whole cell's, and is positive where its positive end is on top.", "each": [{"state": "Pb as an adatom", "formula": "PbSi₁₁₂H₃₂", "forms_relaxed_by_dft": 7, "bonded_neighbours_Å": {"Pb145": "Si10 2.74, Si14 2.83, Si26 2.92", "Si11": "Si12 2.35, Si23 2.38, Si27 2.39"}, "loewdin_charges_e": {"Pb145": 0.31, "Si11": -0.15, "mean of all atoms": 0.04}, "gap_eV": {"r²SCAN+rVV10": 0.48, "HSE06-D3(BJ)": 0.82}, "band_edges_from_the_vacuum_eV": {"r²SCAN+rVV10": {"highest_filled": -5.01, "lowest_empty": -4.53}, "HSE06-D3(BJ)": {"highest_filled": -5.14, "lowest_empty": -4.32}}, "dipole_e_Å": -0.04, "positions_Å": "Si10 3.02 7.76 14.99; Si11 8.27 7.70 15.25; Si12 10.52 7.69 14.55; Si14 3.17 11.44 15.05; Si23 7.78 5.88 13.80; Si26 3.72 9.60 13.59; Si27 7.77 9.51 13.77; Pb145 4.70 9.45 16.34"}, {"state": "Pb in the top layer, and the Si atom that it displaced as an adatom nearby", "formula": "PbSi₁₁₂H₃₂", "forms_relaxed_by_dft": 8, "bonded_neighbours_Å": {"Si145": "Si10 2.36, Si6 2.39, Si22 2.40", "Pb11": "Si23 2.76, Si27 2.77, Si12 2.81"}, "loewdin_charges_e": {"Si145": -0.02, "Pb11": 0.11, "mean of all atoms": 0.04}, "gap_eV": {"r²SCAN+rVV10": 0.52, "HSE06-D3(BJ)": 0.86}, "band_edges_from_the_vacuum_eV": {"r²SCAN+rVV10": {"highest_filled": -5.12, "lowest_empty": -4.61}, "HSE06-D3(BJ)": {"highest_filled": -5.26, "lowest_empty": -4.4}}, "dipole_e_Å": -0.13, "positions_Å": "Si6 3.11 4.00 15.03; Si10 2.91 7.54 14.97; Pb11 8.13 7.65 15.81; Si12 10.70 7.70 14.67; Si22 3.82 5.76 13.55; Si23 7.72 5.80 13.79; Si27 7.74 9.54 13.82; Si145 4.30 5.88 15.90"}]}, "run_times": ["relaxations with the learned potential PET-MAD and D3(BJ), 2 runs (145 atoms): 302 to 576 s each on 8 vCPUs (AMD EPYC).", "r²SCAN+rVV10 relaxation in our DFT code, with the learned potential PET-MAD choosing the steps, 15 runs (145 atoms): 94 to 241 s each on 16 vCPUs (AMD EPYC, Intel Xeon).", "r²SCAN+rVV10 single point in our DFT code, with a search for lower electronic states, 15 runs (145 atoms): 174 to 487 s each on 16 vCPUs (AMD EPYC, Intel Xeon).", "rev-vdW-DF2 single point in our DFT code, with a search for lower electronic states, 2 runs (145 atoms): 77 to 151 s each on 16 vCPUs (AMD EPYC, Intel Xeon).", "RPBE single point in our DFT code, with a search for lower electronic states, 2 runs (145 atoms): 68 to 83 s each on 16 vCPUs (AMD EPYC, Intel Xeon).", "HSE06-D3(BJ) single point in our DFT code, with a search for lower electronic states, 2 runs (145 atoms): 989 to 1,352 s each on 16 vCPUs (Intel Xeon)."]}